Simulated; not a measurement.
{"material": "amorphous Ge₂₁Si₉Se₄₅.₅Te₂₄.₅", "family": "chalcogenide glasses", "design": {"Ge": 21, "As": 0, "Sb": 0, "Si": 9, "Ga": 0, "chalcogens": {"Se": 65, "Te": 35}}, "nominal_atomic_percent": {"Ge": 21, "Si": 9, "Se": 45.5, "Te": 24.5}, "method": "One small cell of this glass, which a learned potential quenched from the melt. r²SCAN-D3 in the DFT code relaxed the atoms without spin, in a cell whose volume the potential had set, and HSE06 was run on the result. A gap lies between a cell's highest filled and lowest empty levels at Γ. The gap without tail states leaves about four orbitals per hundred atoms out of each band. The formation energy is from the elements' crystals, with no correction. The quench is many orders of magnitude faster than any real melt's, and the glass has no hydrogen or pores, so a deposited film may be denser or lighter. This composition may crystallise or unmix when it is really melted. In tests r²SCAN-D3 lowered the potential's resting cells by 20 to 75 meV/atom, so the potential's structures are approximate.", "check_against_measurements": "None of these values has been checked against measurements.", "atoms_in_the_cell": {"Ge": 17, "Se": 37, "Si": 7, "Te": 20}, "shows_crystalline_order": false, "formation_energy_ev_per_atom": -0.146, "r2scan_gap_ev": 0.844, "r2scan_gap_without_tail_states_ev": 1.561, "hse06_gap_ev": 1.204, "hse06_gap_without_tail_states_ev": 2.042, "relaxation": {"converged": true, "steps": 30, "energy_change_ev": -2.427, "largest_force_left_ev_per_angstrom": 0.048}, "structure_from_the_learned_potential": {"cubic_cell_side_angstrom": 13.908, "positions_angstrom": {"Ge": [[0.252, 10.847, 2.165], [1.303, 5.16, 1.739], [1.214, 10.007, 10.571], [5.835, 13.116, 2.007], [5.342, 1.52, 7.733], [13.665, 5.879, 6.591], [0.217, 2.728, 8.108], [12.056, 11.924, 13.871], [4.197, 6.661, 0.675], [10.623, 3.71, 11.479], [3.834, 10.21, 2.801], [12.966, 5.083, 2.89], [2.914, 3.724, 13.002], [4.175, 3.572, 2.548], [0.683, 9.368, 7.091], [5.454, 4.011, 9.909], [3.316, 9.339, 7.687]], "Se": [[0.527, 11.21, 8.676], [0.447, 11.947, 4.239], [3.937, 11.031, 5.067], [3.159, 4.6, 9.516], [2.714, 11.41, 11.75], [12.329, 4.126, 7.461], [1.84, 9.052, 2.138], [3.265, 5.936, 2.965], [4.693, 7.707, 6.582], [4.195, 11.757, 1.044], [11.851, 11.147, 11.63], [9.107, 7.4, 12.585], [8.424, 1.985, 4.145], [6.652, 3.493, 7.948], [5.674, 2.17, 11.394], [5.094, 4.309, 0.294], [6.752, 0.522, 0.267], [13.505, 7.546, 8.262], [3.519, 2.12, 6.3], [5.7, 8.752, 3.001], [12.273, 2.886, 3.583], [2.863, 8.246, 9.999], [7.714, 12.595, 11.149], [1.941, 2.86, 1.303], [2.026, 5.383, 6.12], [6.196, 6.047, 10.847], [8.592, 3.667, 12.735], [8.3, 10.769, 0.176], [1.977, 6.093, 13.46], [7.626, 12.326, 3.322], [4.98, 10.868, 8.733], [5.646, 9.275, 12.227], [7.51, 9.944, 6.019], [0.422, 12.466, 0.416], [12.723, 6.758, 4.586], [9.804, 5.157, 9.76], [4.874, 0.589, 3.685]], "Si": [[8.337, 5.556, 11.458], [4.194, 10.062, 10.68], [5.464, 9.335, 5.199], [2.376, 3.665, 7.572], [6.976, 0.25, 4.53], [7.589, 10.459, 11.926], [8.291, 12.937, 13.353]], "Te": [[11.387, 5.939, 0.987], [0.078, 2.112, 10.634], [10.699, 9.977, 7.656], [13.206, 9.011, 11.975], [11.333, 1.478, 10.387], [10.492, 0.106, 0.085], [12.65, 10.333, 5.449], [13.831, 0.462, 6.721], [6.905, 13.509, 6.938], [4.245, 0.66, 9.945], [6.882, 4.094, 4.318], [9.357, 7.433, 3.38], [7.631, 5.622, 2.168], [8.985, 8.932, 10.49], [11.052, 0.236, 6.202], [8.392, 7.518, 5.951], [11.719, 10.053, 1.734], [12.659, 4.611, 12.848], [0.634, 2.075, 4.415], [10.552, 12.591, 8.393]]}}, "structure_relaxed_by_dft": {"cubic_cell_side_angstrom": 13.908, "positions_angstrom": {"Ge": [[0.58, 11.54, 2.242], [1.357, 4.951, 1.662], [1.391, 10.028, 10.41], [6.13, 13.327, 2.07], [5.117, 1.205, 7.901], [13.884, 5.893, 6.3], [13.711, 2.613, 7.728], [12.276, 12.198, 13.861], [4.274, 6.355, 0.62], [10.311, 3.968, 11.399], [3.977, 10.355, 2.711], [13.017, 5.177, 2.641], [3.004, 3.351, 13.197], [3.997, 3.539, 2.919], [0.936, 9.48, 6.597], [4.991, 3.823, 9.96], [3.744, 9.412, 7.626]], "Se": [[0.803, 11.163, 8.475], [1.423, 12.654, 4.092], [4.387, 11.045, 4.958], [2.637, 4.041, 9.516], [2.867, 11.346, 11.744], [12.247, 4.35, 7.109], [1.884, 9.526, 2.03], [3.119, 6.095, 2.858], [4.858, 7.54, 6.332], [4.483, 11.999, 1.078], [12.101, 11.344, 11.615], [8.497, 7.139, 13.006], [8.129, 2.498, 5.036], [6.238, 3.306, 8.03], [5.468, 2.013, 11.452], [5.104, 3.897, 0.654], [6.966, 0.721, 0.301], [13.902, 7.559, 7.924], [3.172, 1.419, 6.495], [5.614, 8.629, 2.697], [12.02, 3.167, 3.173], [3.053, 8.255, 10.051], [7.805, 12.462, 11.367], [1.774, 2.605, 1.395], [2.049, 4.771, 5.77], [5.614, 5.878, 11.01], [8.346, 3.627, 12.73], [8.411, 10.997, 0.574], [1.939, 5.813, 13.401], [7.966, 12.8, 3.489], [5.682, 10.503, 9.038], [5.674, 9.327, 12.654], [7.798, 9.768, 5.554], [0.578, 12.988, 0.334], [13.282, 6.958, 4.254], [9.261, 5.476, 9.818], [4.981, 0.817, 3.617]], "Si": [[7.814, 5.512, 11.554], [4.466, 9.973, 10.828], [5.69, 9.114, 4.961], [2.115, 3.227, 7.421], [6.967, 0.551, 4.727], [7.675, 10.42, 12.365], [8.5, 13.06, 13.483]], "Te": [[11.693, 6.389, 0.718], [13.418, 1.908, 10.218], [10.769, 10.023, 7.663], [13.304, 9.129, 11.814], [10.703, 1.862, 9.975], [10.665, 0.34, 13.902], [12.465, 10.542, 5.628], [13.165, 0.336, 6.342], [6.7, 13.32, 6.945], [4.148, 0.316, 10.139], [6.515, 4.446, 4.446], [9.852, 6.692, 3.714], [7.743, 5.475, 2.286], [9.272, 8.838, 11.282], [10.339, 0.224, 6.523], [8.718, 7.442, 6.038], [12.001, 10.714, 2.081], [12.533, 4.758, 12.544], [13.809, 1.122, 3.738], [10.669, 12.577, 8.741]]}}, "run_times": ["a learned potential's quench at 0.5 K/ps in LAMMPS, 4 melts to a run, 4 runs (400 atoms): 3,956 to 8,664 s each on 4 vCPUs (AMD EPYC, Intel Xeon).", "a learned potential's quench of 6 small cells in LAMMPS (81 atoms): 229 s on 4 vCPUs (AMD EPYC).", "r²SCAN-D3 relaxation, 6 runs (79 to 82 atoms): 470 to 723 s each on 16 vCPUs (Intel Xeon).", "r²SCAN-D3 single point, 6 runs (79 to 82 atoms): 11 to 31 s each on 16 vCPUs (AMD EPYC, Intel Xeon).", "HSE06 single point, 6 runs (79 to 82 atoms): 32 to 91 s each on 16 vCPUs (AMD EPYC, Intel Xeon)."]}